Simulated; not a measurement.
{"series": "Ordered monolayers: R–OH → RO* + H*; bare AlN(10-10); 2.59 molecules per nm²", "what_changes": "the tail", "about": "These values are gathered from the members' own records, and the series may have further members that aren't given here. A pair of members is compared in the methods that have both. The methods disagree on it if two put it in opposite orders, each by more than any stated margin, and it's otherwise too close to tell if one is within that margin. Signs are counted likewise. A percentage is null where the mean size is within the margin. Agreement between methods doesn't show that they're right.", "quantities": [{"quantity": "the energy of the equation, per molecule, in eV", "methods_and_checks": ["Plane-wave PAW DFT in VASP 6.6.1, at 0 K with no vibrations. rev-vdW-DF2 relaxed the structures, and r²SCAN+rVV10, optB88-vdW and BEEF-vdW are single points on those. These calculations missed our marks against measured monolayers, as their changes of work function are off by 69 to 87%, mostly too negative, and their energies are unchecked. A second, harder search of 55 random layers found a packing over 0.1 eV lower for 3 of them, by up to 0.3 eV (16%). It moved their changes of work function, which depend strongly on the packing, by about 0.14 eV (12%) on average, and by up to 1.6 eV."], "members": [{"member": "R = butyl", "rev-vdW-DF2": -3.47, "r²SCAN+rVV10": -3.64, "optB88-vdW": -3.66, "BEEF-vdW": -3.15}, {"member": "R = phenyl", "rev-vdW-DF2": -3.9, "r²SCAN+rVV10": -4.16, "optB88-vdW": -4.08, "BEEF-vdW": -3.52}, {"member": "R = octyl", "rev-vdW-DF2": -3.7, "r²SCAN+rVV10": -3.93, "optB88-vdW": -4.04, "BEEF-vdW": -3.39}, {"member": "R = 1H,1H,2H,2H-perfluorodecyl", "rev-vdW-DF2": -3.93, "r²SCAN+rVV10": -4.3, "optB88-vdW": -4.48, "BEEF-vdW": -3.85}, {"member": "R = dodecyl", "rev-vdW-DF2": -4.04, "r²SCAN+rVV10": -4.26, "optB88-vdW": -4.52, "BEEF-vdW": -3.69}, {"member": "R = octadecyl", "rev-vdW-DF2": -4.56, "r²SCAN+rVV10": -4.76, "optB88-vdW": -5.23, "BEEF-vdW": -4.15}], "agreement": {"margin": 0.1, "all methods": {"on_each_member's_sign": {"agree": 6, "disagree": 0}, "on_each_pair's_order": {"agree": 11, "disagree": 1, "too_close_to_tell": 3}}, "r²SCAN+rVV10 against rev-vdW-DF2": {"on_each_member's_sign": {"agree": 6, "disagree": 0}, "on_each_pair's_order": {"agree": 12, "disagree": 0, "too_close_to_tell": 3}, "mean_difference": -0.242, "mean_absolute_difference_as_percent_of_the_mean_size": 6.1, "mean_absolute_difference_in_changes_between_members_as_percent_of_their_mean_size": 18.3}, "optB88-vdW against rev-vdW-DF2": {"on_each_member's_sign": {"agree": 6, "disagree": 0}, "on_each_pair's_order": {"agree": 12, "disagree": 0, "too_close_to_tell": 3}, "mean_difference": -0.402, "mean_absolute_difference_as_percent_of_the_mean_size": 10.2, "mean_absolute_difference_in_changes_between_members_as_percent_of_their_mean_size": 56.5}, "BEEF-vdW against rev-vdW-DF2": {"on_each_member's_sign": {"agree": 6, "disagree": 0}, "on_each_pair's_order": {"agree": 13, "disagree": 1, "too_close_to_tell": 1}, "mean_difference": 0.308, "mean_absolute_difference_as_percent_of_the_mean_size": 7.8, "mean_absolute_difference_in_changes_between_members_as_percent_of_their_mean_size": 29.1}}}, {"quantity": "the change of work function, in eV", "methods_and_checks": ["Plane-wave PAW DFT in VASP 6.6.1, at 0 K with no vibrations. rev-vdW-DF2 relaxed the structures, and r²SCAN+rVV10, optB88-vdW and BEEF-vdW are single points on those. These calculations missed our marks against measured monolayers, as their changes of work function are off by 69 to 87%, mostly too negative, and their energies are unchecked. A second, harder search of 55 random layers found a packing over 0.1 eV lower for 3 of them, by up to 0.3 eV (16%). It moved their changes of work function, which depend strongly on the packing, by about 0.14 eV (12%) on average, and by up to 1.6 eV."], "members": [{"member": "R = butyl", "rev-vdW-DF2": -1.14, "r²SCAN+rVV10": -1.13, "optB88-vdW": -1.14, "BEEF-vdW": -1.04}, {"member": "R = phenyl", "rev-vdW-DF2": -0.83, "r²SCAN+rVV10": -0.81, "optB88-vdW": -0.83, "BEEF-vdW": -0.75}, {"member": "R = octyl", "rev-vdW-DF2": -0.36, "r²SCAN+rVV10": -0.32, "optB88-vdW": -0.35, "BEEF-vdW": -0.27}, {"member": "R = 1H,1H,2H,2H-perfluorodecyl", "rev-vdW-DF2": -0.65, "r²SCAN+rVV10": -0.62, "optB88-vdW": -0.66, "BEEF-vdW": -0.56}, {"member": "R = dodecyl", "rev-vdW-DF2": -0.27, "r²SCAN+rVV10": -0.22, "optB88-vdW": -0.26, "BEEF-vdW": -0.16}, {"member": "R = octadecyl", "rev-vdW-DF2": -0.25, "r²SCAN+rVV10": -0.21, "optB88-vdW": -0.25, "BEEF-vdW": -0.16}], "agreement": {"margin": 0.3, "all methods": {"on_each_member's_sign": {"agree": 3, "disagree": 0, "too_close_to_tell": 3}, "on_each_pair's_order": {"agree": 9, "disagree": 0, "too_close_to_tell": 6}}, "r²SCAN+rVV10 against rev-vdW-DF2": {"on_each_member's_sign": {"agree": 4, "disagree": 0, "too_close_to_tell": 2}, "on_each_pair's_order": {"agree": 10, "disagree": 0, "too_close_to_tell": 5}, "mean_difference": 0.0317, "mean_absolute_difference_as_percent_of_the_mean_size": 5.4, "mean_absolute_difference_in_changes_between_members_as_percent_of_their_mean_size": 4.2}, "optB88-vdW against rev-vdW-DF2": {"on_each_member's_sign": {"agree": 4, "disagree": 0, "too_close_to_tell": 2}, "on_each_pair's_order": {"agree": 10, "disagree": 0, "too_close_to_tell": 5}, "mean_difference": 0.00167, "mean_absolute_difference_as_percent_of_the_mean_size": 0.9, "mean_absolute_difference_in_changes_between_members_as_percent_of_their_mean_size": 2.0}, "BEEF-vdW against rev-vdW-DF2": {"on_each_member's_sign": {"agree": 3, "disagree": 0, "too_close_to_tell": 3}, "on_each_pair's_order": {"agree": 9, "disagree": 0, "too_close_to_tell": 6}, "mean_difference": 0.0933, "mean_absolute_difference_as_percent_of_the_mean_size": 16.0, "mean_absolute_difference_in_changes_between_members_as_percent_of_their_mean_size": 2.8}}}]}